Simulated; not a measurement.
{"subject": "Segregation of V to the Σ5 (210)[001] symmetric tilt boundary of Mo (bcc)", "series": ["Guests at the Σ5 (210)[001] symmetric tilt boundary of Mo (bcc), in which the guest changes", "V at the grain boundaries of Mo (bcc), in which the boundary changes", "V at the Σ5 (210)[001] symmetric tilt boundary of bcc metals, in which the host changes"], "method": "Plane-wave PAW r²SCAN, at a cutoff of 450 eV, with no spin–orbit coupling, zero-point energy or entropy. The periodic cell has 146 sites and one guest for every 0.89 nm² of the boundary, 7.0 Å from its images. Its size is fixed, and its second boundary, whose atoms are held, is 13.1 Å away. The learned potential PET-MAD proposed forms at the boundary from 38 starts. r²SCAN relaxed 10 of those forms, mostly the likeliest to be lowest. The perfect crystal, in a cell of 128 sites, was searched likewise. The starts had the guest both on sites and in holes, and an atom that it replaces goes to the perfect crystal. A guest beside a vacancy wasn't tried, and a large one may lie lower there. Relaxations ran to 0.015 eV/Å, looser than the program's default, on 4 k-points with a Gaussian smearing of 0.25 eV. Each energy is a single point on 24 k-points, at a smearing of 0.15 eV, with a search for lower electronic states, extrapolated to no smearing. In those the program solves a few k-points and interpolates to the rest, which isn't its default, and the search's trials take a coarser mesh. The other cells' meshes are about as dense. The other methods are such single points on r²SCAN's lowest structures, scaled to their own volume of Mo: PBEsol (360 eV, lengths × 0.9932) and RPBE (360 eV, lengths × 1.008). Neighbours are an element's atoms up to 1.25 times as far as its nearest. A segregation energy is a form's energy less that of the guest's lowest form in the perfect crystal, so a negative one means that the boundary binds it. Whether the guest would dissolve or precipitate isn't tested.", "known_errors": "In our tests on 14 cases in metals, twice the area moved the lowest segregation energy by 0.04 eV on average (6% of the mean size, and at most 0.20 eV), and the change in the work of separation by 0.05 eV on average (5% of the mean size, and at most 0.39 eV). Harder searches on other potentials found a form over 0.05 eV lower, in the bulk or at the boundary, in none of 40 random cases, and on the faces in 1 of 40.", "lab_check": "This sort missed its lab check, of segregation energies in metals. Differences between guests' enthalpies in one metal were off by 0.43 eV, or 139% of their measured size. The median of three of our higher-energy boundaries stood for a polycrystal. Ours is the lowest site's energy at 0 K, while a measurement is made hot, and averages over many sites.", "clean_boundary": {"method": "r²SCAN", "crystal": "bcc", "sigma": 5, "disorientation_deg": 36.87, "energy_J_m2": 2.16, "excess_volume_A": 0.24, "work_of_separation_J_m2": 4.6, "roomiest_hole_radius_A": 2.07, "roomiest_hole_radius_in_the_bulk_A": 1.76, "repeat_in_coincidence_cells": 4, "found_by": "A search of 8,089 trials on interatomic potentials, ranked by the learned PET-MAD, varied the grains' slide, the boundary's number of atoms and its repeat, at the crystal's composition. r²SCAN relaxed the lowest candidates, and this is the lowest of those that ended soundly, or the simplest that ties with it. Another form lies within 3% of its energy."}, "in_the_perfect_crystal": [{"form": "in place of Mo", "r²SCAN": {"site_without_the_guest": {"neighbours": "14 Mo at a mean 2.91 Å", "Voronoi_volume_A3": 15.6}, "guest_to_neighbours_A": {"Mo": [2.71, 2.71, 2.71, 2.71, 2.71, 2.71, 2.71, 2.71, 3.14, 3.14, 3.14, 3.14, 3.14, 3.14]}, "guest_Voronoi_volume_A3": 15.4, "largest_move_of_the_host_A": 0.02, "guest_Bader_charge_e": 0.74, "guest_Hirshfeld_moment_muB": 0.0}, "PBEsol": {"guest_Hirshfeld_moment_muB": 0.0}, "RPBE": {"guest_Hirshfeld_moment_muB": 0.0}}], "at_the_boundary": [{"form": "in place of Mo, 0.3 Å from the plane", "such_places_per_nm2": 2.25, "r²SCAN": {"site_without_the_guest": {"neighbours": "9 Mo at a mean 2.73 Å", "Voronoi_volume_A3": 15.8}, "guest_to_neighbours_A": {"Mo": [2.45, 2.51, 2.57, 2.61, 2.63, 2.7, 2.75, 2.91, 2.96]}, "guest_Voronoi_volume_A3": 15.0, "largest_move_of_the_host_A": 0.13, "guest_Bader_charge_e": 0.58, "guest_Hirshfeld_moment_muB": 0.0, "segregation_energy_eV": -0.02}, "PBEsol": {"guest_Hirshfeld_moment_muB": 0.0}, "RPBE": {"guest_Hirshfeld_moment_muB": 0.0}}, {"form": "in place of Mo, 2.5 Å from the plane", "such_places_per_nm2": 2.25, "r²SCAN": {"site_without_the_guest": {"neighbours": "13 Mo at a mean 2.86 Å", "Voronoi_volume_A3": 15.4}, "guest_to_neighbours_A": {"Mo": [2.53, 2.59, 2.61, 2.68, 2.71, 2.74, 2.75, 2.8, 3.03, 3.03, 3.12, 3.12, 3.14]}, "guest_Voronoi_volume_A3": 14.9, "largest_move_of_the_host_A": 0.11, "guest_Bader_charge_e": 0.69, "guest_Hirshfeld_moment_muB": 0.0, "segregation_energy_eV": 0.0}}, {"form": "in place of Mo, 2.5 Å from the plane (the tightest site)", "such_places_per_nm2": 2.25, "r²SCAN": {"site_without_the_guest": {"neighbours": "13 Mo at a mean 2.85 Å", "Voronoi_volume_A3": 15.2}, "guest_to_neighbours_A": {"Mo": [2.57, 2.59, 2.6, 2.62, 2.69, 2.7, 2.78, 2.79, 3.03, 3.04, 3.09, 3.12, 3.17]}, "guest_Voronoi_volume_A3": 14.8, "largest_move_of_the_host_A": 0.08, "guest_Bader_charge_e": 0.69, "guest_Hirshfeld_moment_muB": 0.0, "segregation_energy_eV": 0.0}}, {"form": "in place of Mo, on the plane", "such_places_per_nm2": 2.25, "r²SCAN": {"site_without_the_guest": {"neighbours": "9 Mo at a mean 2.75 Å", "Voronoi_volume_A3": 16.4}, "guest_off_that_site_A": 0.46, "guest_to_neighbours_A": {"Mo": [2.46, 2.49, 2.57, 2.62, 2.64, 2.68, 2.75, 2.91, 2.95]}, "guest_Voronoi_volume_A3": 15.0, "largest_move_of_the_host_A": 0.55, "guest_Bader_charge_e": 0.58, "guest_Hirshfeld_moment_muB": 0.0, "segregation_energy_eV": 0.0}}, {"form": "in place of Mo, 2.4 Å from the plane", "such_places_per_nm2": 2.25, "r²SCAN": {"site_without_the_guest": {"neighbours": "13 Mo at a mean 2.88 Å", "Voronoi_volume_A3": 15.8}, "guest_to_neighbours_A": {"Mo": [2.54, 2.59, 2.61, 2.69, 2.71, 2.73, 2.74, 2.8, 3.03, 3.03, 3.12, 3.13, 3.13]}, "guest_Voronoi_volume_A3": 14.9, "largest_move_of_the_host_A": 0.45, "guest_Bader_charge_e": 0.69, "guest_Hirshfeld_moment_muB": 0.0, "segregation_energy_eV": 0.01}}, {"form": "in place of Mo, 0.3 Å from the plane", "such_places_per_nm2": 1.13, "r²SCAN": {"site_without_the_guest": {"neighbours": "8 Mo at a mean 2.70 Å", "Voronoi_volume_A3": 16.4}, "guest_off_that_site_A": 0.78, "guest_to_neighbours_A": {"Mo": [2.44, 2.51, 2.57, 2.62, 2.62, 2.71, 2.74, 2.9, 2.97]}, "guest_Voronoi_volume_A3": 15.0, "largest_move_of_the_host_A": 0.77, "guest_Bader_charge_e": 0.59, "guest_Hirshfeld_moment_muB": 0.0, "segregation_energy_eV": 0.02}}, {"form": "in place of Mo, 1.4 Å from the plane (the roomiest site)", "such_places_per_nm2": 2.25, "r²SCAN": {"site_without_the_guest": {"neighbours": "15 Mo at a mean 3.06 Å", "Voronoi_volume_A3": 18.1}, "guest_to_neighbours_A": {"Mo": [2.68, 2.69, 2.71, 2.78, 2.78, 2.82, 2.84, 3.12, 3.18, 3.23, 3.24, 3.33, 3.35]}, "guest_Voronoi_volume_A3": 17.4, "largest_move_of_the_host_A": 0.69, "guest_Bader_charge_e": 0.77, "guest_Hirshfeld_moment_muB": 0.0, "segregation_energy_eV": 0.38}}], "lowest_form": {"segregation_energy_eV": {"r²SCAN": -0.02, "PBEsol": 0.0, "RPBE": 0.01}, "agreement": "In r²SCAN, PBEsol and RPBE the value is within 0.05 eV of zero."}, "cohesion": {"method": "The cell is parted at the weakest cut that was found for the clean boundary (others may be as weak) by 13 Å of vacuum, with a dipole correction, and relaxed. The change in the work of separation is the guest's energy on the faces less that in its lowest form at the boundary (Rice and Wang's measure), so a positive one strengthens it and a negative one embrittles it. This is ideal brittle parting, with no plasticity, and it matters only as far as the guest gathers there. r²SCAN relaxed 3 of the potential's forms on the faces. Some places that would also draw an added Mo atom out of the perfect crystal aren't counted for an added guest.", "lab_check": "This sort passed its lab check, of the sign of a guest's effect on cohesion in metals. Most of those measurements are loose, and the size of the change is unchecked.", "doubts": ["Some of these results are doubtful; see the notes after them."], "with_the_guest_in_its_lowest_form_on_or_just_under_either_face": {"form": "in place of Mo, 2.6 Å beneath the outermost plane of a face", "r²SCAN": {"site_without_the_guest": {"neighbours": "14 Mo at a mean 2.87 Å", "Voronoi_volume_A3": 15.2}, "guest_to_neighbours_A": {"Mo": [2.56, 2.64, 2.68, 2.7, 2.7, 2.72, 2.74, 2.74, 2.91, 3.06, 3.11, 3.13, 3.14, 3.14]}, "guest_Voronoi_volume_A3": 14.8, "largest_move_of_the_host_A": 0.05, "guest_Bader_charge_e": 0.8, "guest_Hirshfeld_moment_muB": 0.0, "change_in_work_function_eV": 0.01, "segregation_energy_eV": -0.09}, "PBEsol": {"guest_Hirshfeld_moment_muB": 0.0}, "RPBE": {"guest_Hirshfeld_moment_muB": 0.0}, "change_in_work_of_separation_eV_per_guest": {"r²SCAN": -0.07, "PBEsol": -0.08, "RPBE": -0.09}, "at_this_coverage": {"r²SCAN": {"J_m2": -0.01, "percent_of_the_clean_work": -0.3}}, "agreement": "The methods agree on the sign. In r²SCAN, PBEsol and RPBE it lowers the work of separation of the boundary. They span 0.02 eV, or 22% of the largest."}, "with_the_guest_left_where_that_cut_finds_it": {"form": "in place of Mo, in the outermost plane of a face", "r²SCAN": {"site_without_the_guest": {"neighbours": "7 Mo at a mean 2.79 Å"}, "guest_to_neighbours_A": {"Mo": [2.61, 2.61, 2.64, 2.64, 2.98, 3.12, 3.12, 3.17]}, "largest_move_of_the_host_A": 0.04, "guest_Bader_charge_e": 0.53, "guest_Hirshfeld_moment_muB": 2.01, "change_in_work_function_eV": -0.04, "segregation_energy_eV": -0.02}, "PBEsol": {"guest_Hirshfeld_moment_muB": 0.7}, "RPBE": {"guest_Hirshfeld_moment_muB": 1.39}, "change_in_work_of_separation_eV_per_guest": {"r²SCAN": 0.0, "PBEsol": 0.16, "RPBE": 0.13}, "at_this_coverage": {"r²SCAN": {"J_m2": 0.0, "percent_of_the_clean_work": 0.0}}, "agreement": "In PBEsol and RPBE it raises the work of this parting, which isn't the easiest. In r²SCAN the value is within 0.05 eV of zero. They span 0.16 eV, or 100% of the largest."}, "notes_on_the_results": {"doubts": ["Relaxed again without the guest, the host of the form that the cut leaves ends in another form, 0.25 eV below the clean parted cell in r²SCAN. The guest's energies there count from that host. If it takes that form only once the guest has gone, they're too high by as much."]}}, "structure": {"about": "The lowest form at the boundary, relaxed in r²SCAN, in Å, from the guest outwards. The boundary is normal to z.", "cell": [[12.603, 0.0, 0.0], [0.0, 7.045, 0.0], [0.0, 0.0, 26.192]], "atoms": "V 0.00 0.00 0.00; Mo 2.42 0.12 0.33; Mo -2.49 0.05 0.25; Mo 0.04 0.42 2.54; Mo -1.47 0.42 -2.12; Mo 0.07 -2.27 1.32; Mo 1.64 0.41 -2.11; Mo 0.10 2.49 -1.15; Mo -1.47 -2.41 -0.72; Mo 1.63 -2.37 -0.71; Mo 0.08 -1.72 -2.75; Mo -1.49 2.44 1.73; Mo 1.60 2.46 1.75; Mo -1.53 -1.69 3.35; Mo 1.64 -1.69 3.36; Mo -3.09 2.48 -1.13; Mo -3.12 -2.37 1.37; Mo -3.14 0.42 2.72; Mo 3.24 -2.37 1.37; Mo 3.27 2.46 -1.11; Mo 3.22 0.43 2.77; Mo 0.09 1.11 -4.13; Mo -3.04 -1.72 -2.73; Mo 3.23 -1.72 -2.71; Mo -1.48 3.20 -3.41; Mo 1.67 3.20 -3.39; Mo 4.94 0.05 0.61; Mo -4.58 0.41 -2.01; Mo -5.03 0.05 0.50; Mo -1.52 1.14 4.73; Mo 0.05 3.21 3.97; Mo 1.62 1.14 4.74; Mo -1.48 -1.02 -4.86; Mo 4.80 0.40 -1.94; Mo 1.67 -1.02 -4.84; Mo -4.62 -2.36 -0.70; Mo -3.06 1.11 -4.10; Mo 3.25 1.12 -4.09; Mo 4.79 -2.34 -0.68; Mo 0.05 -1.00 5.42; Mo -4.65 2.49 1.81; Mo 4.76 2.52 1.83; Mo -3.10 3.21 4.03; Mo -4.70 -1.71 3.40; Mo 3.20 3.22 4.05; Mo 4.79 -1.70 3.42; Mo 0.09 -3.13 -5.53; Mo -3.10 -1.00 5.47; Mo 3.20 -1.00 5.50; Mo -4.63 3.19 -3.35; Mo 4.82 3.19 -3.33; Mo -1.48 1.81 -6.25; Mo 1.67 1.81 -6.23; Mo -4.63 -1.02 -4.80; Mo -6.23 2.42 -1.07; Mo -4.67 1.13 4.78; Mo -6.25 -2.40 1.38; Mo 4.78 1.13 4.79; Mo 4.82 -1.02 -4.77; Mo -6.25 0.44 2.81; Mo 0.09 -0.30 -6.95; Mo -6.20 -1.71 -2.69; Mo -3.06 -3.13 -5.51; Mo -1.53 -3.11 6.13; Mo 0.05 1.83 6.83; Mo 1.62 -3.10 6.14; Mo 3.24 -3.13 -5.49; Mo -6.21 1.12 -4.06; Mo -3.06 -0.30 -6.93; Mo 3.25 -0.29 -6.91; Mo -1.52 -0.28 7.56; Mo -3.10 1.82 6.86; Mo 1.63 -0.28 7.57; Mo 3.20 1.83 6.89; Mo -4.63 1.81 -6.19; Mo 4.82 1.81 -6.17; Mo -6.25 3.21 4.07; Mo -1.48 -2.40 -7.65; Mo 1.67 -2.40 -7.63; Mo -4.68 -3.12 6.18; Mo -6.25 -1.01 5.53; Mo 4.77 -3.12 6.19; Mo 0.05 -2.38 8.22; Mo 0.09 2.51 -8.36; Mo -6.21 -3.12 -5.47; Mo -4.67 -0.29 7.60; Mo 4.78 -0.29 7.61; Mo -3.10 -2.39 8.25; Mo 3.20 -2.39 8.28; Mo -4.63 -2.40 -7.59; Mo -3.05 2.50 -8.34; Mo 1.67 0.43 -9.06; Mo -1.48 0.44 -9.10; Mo 3.24 2.51 -8.31; Mo -6.21 -0.29 -6.90; Mo 4.82 -2.40 -7.56; Mo -1.52 2.52 8.95; Mo 1.63 2.52 8.97; Mo -6.25 1.82 6.92; Mo 0.05 0.43 9.68; Mo 0.10 -1.70 -9.74; Mo -4.63 0.42 -9.04; Mo -3.10 0.43 9.70; Mo 4.82 0.42 -9.02; Mo 3.20 0.44 9.72; Mo -3.07 -1.70 -9.72; Mo 3.26 -1.70 -9.69; Mo -4.68 2.51 9.00; Mo 4.78 2.52 9.02; Mo -1.51 -1.70 10.33; Mo 1.61 -1.69 10.35; Mo -6.21 2.51 -8.29; Mo -6.25 -2.39 8.32; Mo 1.72 3.22 -10.39; Mo -1.50 3.24 -10.49; Mo 0.05 3.21 10.94; Mo 0.07 1.21 -11.36; Mo -4.66 -1.70 10.38; Mo 4.77 -1.70 10.40; Mo -6.25 0.44 9.76; Mo -6.22 -1.70 -9.67; Mo -4.65 3.21 -10.31; Mo -3.03 1.17 -11.33; Mo 3.21 1.15 -11.29; Mo 4.82 3.20 -10.28; Mo -3.08 3.22 10.97; Mo -1.50 -1.08 -11.75; Mo 1.69 -1.04 -11.73; Mo 3.15 3.23 11.05; Mo -1.54 1.12 11.92; Mo 1.66 1.15 11.95; Mo 0.05 -1.00 12.38; Mo -4.67 -1.05 -11.73; Mo 4.82 -1.00 -11.72; Mo -3.06 -1.05 12.39; Mo 3.18 -1.04 12.39; Mo -6.19 1.12 -11.26; Mo -4.70 1.17 11.99; Mo 4.80 1.21 12.02; Mo -6.24 3.24 11.15; Mo 1.19 -3.46 -12.90; Mo -1.38 -3.46 -13.05; Mo 3.69 -3.46 -12.63; Mo -3.87 3.50 -12.76; Mo -6.23 -1.08 12.42; Mo 6.25 -3.46 -12.48"}, "run_times": ["relaxations with the learned potential PET-MAD, which propose the guest's sites, 3 runs (128 to 146 atoms): 73 to 160 s each on 16 vCPUs (AMD EPYC).", "r²SCAN relaxation, 8 runs (128 to 146 atoms): 177 to 2,898 s each on 8 vCPUs (AMD EPYC, AMD EPYC 9755, Intel Xeon 6975P-C, Intel Xeon Platinum 8259CL).", "r²SCAN relaxation, 9 runs (128 to 146 atoms): 419 to 1,578 s each on 16 vCPUs (AMD EPYC, AMD EPYC 9755, Intel Xeon).", "r²SCAN single point, with a search for lower electronic states, in the DFT code, 2 runs (128 atoms): 340 to 729 s each on 16 vCPUs (AMD EPYC, AMD EPYC 9755).", "PBEsol stresses of the perfect crystal, for its lattice, in the DFT code (1 atoms): 5 s on 16 vCPUs (AMD EPYC).", "PBEsol single point, with a search for lower electronic states, in the DFT code, 2 runs (128 to 146 atoms): 242 to 590 s each on 16 vCPUs (Intel Xeon).", "PBEsol single point, with a search for lower electronic states, in the DFT code (128 atoms): 25 s on one H200.", "RPBE stresses of the perfect crystal, for its lattice, in the DFT code (1 atoms): 4 s on 16 vCPUs (AMD EPYC).", "RPBE single point, with a search for lower electronic states, in the DFT code, 2 runs (128 to 146 atoms): 382 to 1,262 s each on 16 vCPUs (Intel Xeon).", "RPBE single point, with a search for lower electronic states, in the DFT code (128 atoms): 15 s on one H200.", "r²SCAN single point, with a search for lower electronic states, in the DFT code (146 atoms): 43 s on one H200.", "r²SCAN relaxation, 8 runs (146 atoms): 15 to 35 s each on one H100.", "r²SCAN single point, with a search for lower electronic states, in the DFT code, 12 runs (146 atoms): 33 to 79 s each on one H100.", "PBEsol single point, with a search for lower electronic states, in the DFT code, 5 runs (146 atoms): 31 to 53 s each on one H100.", "RPBE single point, with a search for lower electronic states, in the DFT code, 5 runs (146 atoms): 30 to 39 s each on one H100.", "r²SCAN relaxation (146 atoms): 13 s on one H200."]}